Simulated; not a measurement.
{"formula": "YIr2Si", "space_group": "I4_1/amd", "property": "Bader charges", "method": {"name": "r²SCAN, with Bader's analysis of the density", "program": "our DFT code", "known_error": "In our tests on over 100 crystals, our DFT code's and VASP's mean charges of an element differed by 0.01 e in the median, and by about 0.3 e at most, in perchlorates, where our DFT code's match a calculation with all the electrons."}, "notes": ["A Bader charge is not an oxidation state: in a salt it's usually smaller, and in an alloy it also counts how the atoms share the space.", "Our own script averages the atoms' charges, and gives any maximum of the density on a bond between two like atoms of a non-metal or metalloid to those atoms.", "Electrons between the atoms, as in an electride, count as an atom's unless the density has a maximum there.", "The values leave out spin–orbit coupling."], "caution": "The crystal's structure or ground state is in some doubt; see the notes after the results.", "structure": {"origin_choice": 2, "cell": {"a": 4.059, "c": 34.585}, "sites": [["Y", "8e", 0, 0.25, 0.0502], ["Ir", "4a", 0, 0.75, 0.125], ["Ir", "4b", 0, 0.25, 0.375], ["Ir", "8e", 0, 0.25, 0.2291], ["Si", "8e", 0, 0.25, 0.1619]], "relaxed_in": "r²SCAN", "starting_structure": "a guess, made by putting other elements into another crystal's structure, and relaxing or resizing it with learned potentials"}, "values": {"mean_charges_e": {"Y": 1.86, "Ir": -1.63, "Si": 1.4}, "mean_basin_volumes_Å3": {"Y": 14.4, "Ir": 23.8, "Si": 9.3}}, "ground_state": {"method": "r²SCAN", "program": "our DFT code", "energy_above_hull_meV_per_atom": 0, "magnetic_order": "none"}, "notes_on_the_results": {"notes": ["The remaining notes are on the crystal's structure and ground state.", "Learned potentials relaxed some other structures of this formula and put them higher, and DFT didn't calculate them, so one may still be lower."]}, "run_times": {"this_property": ["Our DFT code, r²SCAN single point with Bader charges (16 atoms, 288 k-points): 1.9 min on 4 vCPUs (AMD EPYC)."]}}